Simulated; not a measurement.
{"material": "Fm-3m Au(100) on Ibam SiSe₂(110)", "family": "metals on semiconductors and insulators", "design": {"substrate": "SiSe2", "film": "Au", "fit": 1}, "method": "One abrupt interface between two stoichiometric slabs in vacuum, at 0 K, with the film strained to the substrate. Each crystal was relaxed beforehand in r²SCAN+rVV10 in VASP. The learned potential PET-MAD ranked its faces and endings, and with D3 chose the arrangement, and but for a ferromagnet set the film's thinning and inner displacements and each slab's far face, which DFT holds as they are. r²SCAN+rVV10 in our DFT code (PAW, 480 eV, dipole correction) relaxed up to 6 Å on each side of the interface, and the same atoms of each slab alone, for up to three pairs of endings. The values are those of the pair with the highest work of separation less what its two cuts cost in the potential. Band edges are those of the unstrained bulk crystals in HSE06, plus any spin–orbit shift from r²SCAN in VASP, lined up by the atoms' potentials in each slab's middle, and followed to the interface along any field there.", "check_against_measurements": {"summary": "The barriers were compared with published measurements on 249 pairs, whatever face was measured and with a pair's two barriers related by its measured gap, and were 0.45 eV off for electrons and 0.53 for holes (root mean square), with the largest misses on wide gaps. Their differences between two substrates under one metal beat predicting none, though for electrons only narrowly without the gaps of over 5 eV, but those between two metals on one substrate didn't: they were 0.44 eV off against 0.38, though 70% of those measured at 0.2 eV or more had the right sign. The works were compared with those of 62 pairs, mostly from liquid drops on ceramics or glass and then raised by 28% (the median by which the solid metals' calculated surface energies exceed their liquids' measured surface tensions), and were 0.76 J/m² too high on average, most of all on nitrides, SiC and diamond, and their differences were worse than predicting none (1.04 against 0.54 J/m²). The dipole is unchecked. Where two metals' barriers were calculated to differ by 0.65 eV or more, the measured difference was typically a third of that, so a ranking of metals is the calculation's, and may not hold in real contacts. The 25 electron barriers that were calculated at 0.6 eV or less, with 1.5 eV or more for holes, were 0.5 eV too low on average. About a fifth of the library was added after this comparison: most of its magnets, ordered alloys and semimetals, every crystal of over 24 atoms, and those with Pr, Nd or a noble gas. Eleven electron barriers with those metals, seven of them Cr's, were then 0.77 eV off, or 0.43 without Cr on BN, which was 2.2 eV too low. Three more were stopped unfinished.", "properties": {"electron barrier": {"bar": "missed, with an error in a change of substrate of 0.63 eV, against a bar of 0.40 and 1.31 for predicting no change", "least_change_taken_as_resolved": "0.65 eV"}, "hole barrier": {"bar": "missed, with an error in a change of substrate of 0.80 eV, against a bar of 0.40 and 1.71 for predicting no change", "least_change_taken_as_resolved": "0.8 eV"}}, "failed": {"a barrier's change between two metals on one substrate": "an error of 0.44 eV, against a bar of 0.40 and 0.38 for predicting no change", "work of separation": "an error in a change of 1.04 J/m², against a bar of 0.45 and 0.54 for predicting no change"}}, "warnings": ["Nothing tests whether the two crystals would react, or whether this interface could be grown. Other faces, endings or oxygen contents can give very different values."], "caution": "Some of these results are doubtful; see the notes after them.", "substrate": {"formula": "SiSe2", "space_group": "Ibam", "lattice_lengths_A": [6.008, 9.642, 5.851], "face": "(110)", "cells_in_the_ending": 1, "outer_planes_before_relaxing": "Se, Se at 1.3 Å, Si₂ at 1.7 Å, Se at 2.2 Å", "hse06_gap_eV": 2.66, "spin_orbit_coupling_included": true, "bare_ionisation_energy_eV": 6.19, "bare_electron_affinity_eV": 3.53}, "film": {"formula": "Au", "space_group": "Fm-3m", "lattice_lengths_A": [4.112, 4.112, 4.112], "face": "(100)", "cells_in_the_ending": 1, "outer_planes_before_relaxing": "Au, Au at 2.1 Å", "bare_work_function_eV": 5.17}, "fit": "4 cells of Au(100) on 1 of SiSe₂(110), with [01-1] along [001], in 33.2 Å² and 48 atoms; the film is strained by +0.6% and −2.3% in the plane and +1.3% along its normal", "values": {"electron_barrier_eV": 0.51, "hole_barrier_eV": 2.14, "work_of_separation_J_per_m2": 0.41, "shortest_distance_across_A": 2.72, "interface_dipole_eV": 1.13}, "standard_errors": {}, "definitions": {"electron_barrier_eV": "The substrate's conduction edge less the Fermi level.", "hole_barrier_eV": "The Fermi level less the substrate's valence edge.", "work_of_separation_J_per_m2": "The energy to part the interface into two relaxed slabs, with the film still strained.", "shortest_distance_across_A": "The shortest distance between an atom of the substrate and one of the film.", "interface_dipole_eV": "How far joining raises the film's levels against the substrate's, from where a common vacuum level puts them."}, "search": ["the learned potential PET-MAD, with D3's dispersion, relaxed 32 placings, and has a work of separation of 0.46 J/m² for this one", "SiSe₂ ends, before relaxing and in one cell of its face, in Se, Se at 1.3 Å, Si₂ at 1.7 Å, Se at 2.2 Å"], "other_endings": [], "bonding": "shortest distance across 2.72 Å (Au–Se, the film's atom first); contacts within 1.17 times their covalent radii and 0.7 Å of both atoms' shortest: Au–Se 6.0 per nm² at 2.72–2.77 Å", "structure": {"cell_A": [[5.851, 0.0, 0.0], [-2.925, 5.68, 0.0], [0.0, 0.0, 44.8]], "symbols": "Se Se Si Si Se Se Se Se Si Si Se Se Se Se Si Si Se Se Se Se Si Si Se Se Au Au Au Au Au Au Au Au Au Au Au Au Au Au Au Au Au Au Au Au Au Au Au Au", "substrate_atoms": 24, "positions_from_the_learned_potential_A": [[-0.02, 3.57, 6.76], [2.91, 5.56, 8.1], [-1.48, 3.85, 8.49], [1.44, 3.85, 8.49], [2.9, 2.14, 8.84], [-0.02, 4.13, 10.22], [-0.0, 0.34, 11.88], [2.93, 2.37, 13.15], [4.39, 0.67, 13.61], [1.46, 0.67, 13.61], [0.0, 4.66, 14.06], [0.0, 1.01, 15.33], [2.93, 2.84, 16.98], [-0.0, 4.87, 18.25], [1.46, 3.18, 18.7], [-1.46, 3.18, 18.7], [0.0, 1.48, 19.16], [2.93, 3.51, 20.43], [0.04, 5.33, 22.01], [0.04, 1.72, 23.34], [-1.45, 5.67, 23.7], [1.53, 5.67, 23.7], [2.97, 3.98, 24.25], [2.97, 0.35, 25.42], [1.49, 0.36, 38.04], [2.95, 4.62, 35.96], [1.49, 0.37, 33.87], [2.96, 4.63, 31.78], [1.5, 0.36, 29.68], [2.97, 4.66, 27.6], [4.41, 0.36, 38.04], [0.02, 4.62, 35.96], [4.41, 0.37, 33.87], [0.03, 4.63, 31.78], [4.41, 0.36, 29.68], [0.05, 4.51, 27.61], [1.49, 3.2, 38.04], [0.02, 1.78, 35.96], [1.49, 3.21, 33.87], [0.03, 1.78, 31.78], [1.49, 3.22, 29.7], [0.03, 1.74, 27.6], [-1.44, 3.2, 38.04], [2.95, 1.78, 35.96], [-1.44, 3.21, 33.87], [2.95, 1.79, 31.77], [-1.42, 3.21, 29.69], [2.94, 1.9, 27.67]], "relaxed_positions_A": [[-0.02, 3.57, 6.76], [2.91, 5.56, 8.1], [-1.48, 3.85, 8.49], [1.44, 3.85, 8.49], [2.9, 2.14, 8.84], [-0.02, 4.13, 10.22], [0.0, 0.34, 11.88], [2.93, 2.37, 13.15], [4.39, 0.67, 13.61], [1.46, 0.67, 13.61], [0.0, 4.66, 14.06], [0.0, 1.01, 15.33], [2.93, 2.84, 16.98], [0.0, 4.87, 18.25], [1.46, 3.18, 18.7], [-1.46, 3.18, 18.7], [0.0, 1.48, 19.16], [2.93, 3.51, 20.43], [0.04, 5.29, 21.99], [0.04, 1.69, 23.29], [-1.44, 5.66, 23.7], [1.52, 5.65, 23.7], [2.97, 3.96, 24.23], [2.97, 0.37, 25.42], [1.49, 0.37, 38.03], [2.95, 4.63, 35.96], [1.49, 0.37, 33.87], [2.96, 4.64, 31.8], [1.51, 0.37, 29.71], [2.95, 4.68, 27.64], [4.42, 0.37, 38.03], [0.03, 4.63, 35.96], [4.42, 0.37, 33.87], [0.03, 4.64, 31.79], [4.41, 0.37, 29.71], [0.02, 4.51, 27.67], [1.49, 3.21, 38.03], [0.03, 1.79, 35.96], [1.49, 3.21, 33.87], [0.03, 1.79, 31.8], [1.49, 3.22, 29.74], [0.04, 1.75, 27.65], [-1.43, 3.21, 38.03], [2.95, 1.79, 35.96], [-1.43, 3.21, 33.87], [2.96, 1.8, 31.78], [-1.42, 3.22, 29.74], [2.97, 1.92, 27.71]], "largest_force_eV_per_A": 0.021}, "notes_on_the_results": {"known_limit": "Against measurements of liquid metals on crystals with a gap, this method's works of separation did worse than predicting no change. They are those of ideal, clean faces, and can be many times the measured ones, above all on diamond, SiC and nitrides. Our DFT code often warns that a k-mesh, which is shifted off Γ, lacks the crystal's symmetry. For 107 bulk crystals with that warning, the HSE06 gaps were within 0.1 eV of VASP's. Its effect on the slabs is untested. "}, "run_times": ["structure search with the learned potential PET-MAD and D3 (48 atoms): 82 s on 16 vCPUs (AMD EPYC).", "r²SCAN+rVV10 potentials and edges of a bulk crystal in our DFT code (6 atoms): 6 s on 16 vCPUs (AMD EPYC).", "HSE06 band edges of a bulk crystal in our DFT code (6 atoms): 11 s on 16 vCPUs (AMD EPYC).", "r²SCAN+rVV10 relaxation of a slab in our DFT code, 3 runs (24 to 48 atoms): 36 to 215 s each on 16 vCPUs (AMD EPYC).", "r²SCAN+rVV10 single point of a slab in our DFT code, 3 runs (24 to 48 atoms): 20 to 100 s each on 16 vCPUs (AMD EPYC)."]}